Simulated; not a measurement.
{"series": "Adsorption of H2S and the thiols, RSH, on amorphous Al₂O₃ with 7.2 OH per nm², beyond DFT", "what_changes": "the group R", "about": "These values are gathered from the members' own records, and the series may have further members that aren't given here. A pair of members is compared in the methods that have both. The methods disagree on it if two put it in opposite orders, each by more than any stated margin, and it's otherwise too close to tell if one is within that margin. Signs are counted likewise. A percentage is null where the mean size is within the margin. Agreement between methods doesn't show that they're right.", "quantities": [{"quantity": "adsorption energy, in eV", "methods_and_checks": ["Plane-wave PAW DFT, with one adsorbate in a periodic slab's cell. A learned potential proposed the poses, r²SCAN+rVV10 relaxed the best, and the other functionals took its lowest structure, which they relaxed again on metals and left as it was elsewhere, so another form may be lower in them. Each value is for the lowest structure found in which the adsorbate stays whole, counted from the clean slab and the free adsorbate, and is negative for binding. A member that reacted in every start, or in effect in its lowest structure, is missing. Reactions weren't searched for and no barrier was calculated, so a member with no remark on a lower product may be only metastable too. Members can also differ in their cell, as each one's coverage shows, and unlike surfaces in their slab's thickness and in how fully they're ended. The methods beyond DFT are single points on r²SCAN+rVV10's structures. The RPA takes the whole slab and PBEsol's orbitals, and rSE adds renormalised single excitations. A CCSD(T)-corrected value is RPA+rSE's on the slab, or failing that r²SCAN+rVV10's, plus CCSD(T)'s difference from it on a capped cluster."], "members": [{"member": "H2S", "note": "0.9 per nm²; hydrogen-bonded; counted from a metastable form of the clean slab; in r²SCAN+rVV10 its class is unchecked against measurements; in RPA+rSE its class is unchecked against measurements", "RPA+rSE": -0.55, "RPA": -0.41, "r²SCAN+rVV10": -0.62, "rev-vdW-DF2": -0.59, "RPBE-D3": -0.6, "HSE06-D3": -0.65, "ωB97M-V": -0.53}, {"member": "EtSH", "note": "0.9 per nm²; S bonded to the surface's Al at 2.56 Å; counted from a metastable form of the clean slab; in r²SCAN+rVV10 its class is unchecked against measurements; in RPA+rSE its class is unchecked against measurements", "RPA+rSE": -0.81, "RPA": -0.61, "r²SCAN+rVV10": -0.85, "rev-vdW-DF2": -0.77, "RPBE-D3": -0.8, "HSE06-D3": -0.89, "ωB97M-V": -0.86}], "agreement": {"margin": 0.05, "all methods": {"on_each_member's_sign": {"agree": 2, "disagree": 0}, "on_each_pair's_order": {"agree": 1, "disagree": 0}}, "RPA against RPA+rSE": {"on_each_member's_sign": {"agree": 2, "disagree": 0}, "on_each_pair's_order": {"agree": 1, "disagree": 0}, "mean_difference": 0.17, "mean_absolute_difference_as_percent_of_the_mean_size": 25.0, "mean_absolute_difference_in_changes_between_members_as_percent_of_their_mean_size": 23.1}, "r²SCAN+rVV10 against RPA+rSE": {"on_each_member's_sign": {"agree": 2, "disagree": 0}, "on_each_pair's_order": {"agree": 1, "disagree": 0}, "mean_difference": -0.055, "mean_absolute_difference_as_percent_of_the_mean_size": 8.1, "mean_absolute_difference_in_changes_between_members_as_percent_of_their_mean_size": 11.5}, "rev-vdW-DF2 against RPA+rSE": {"on_each_member's_sign": {"agree": 2, "disagree": 0}, "on_each_pair's_order": {"agree": 1, "disagree": 0}, "mean_difference": 0.0, "mean_absolute_difference_as_percent_of_the_mean_size": 5.9, "mean_absolute_difference_in_changes_between_members_as_percent_of_their_mean_size": 30.8}, "RPBE-D3 against RPA+rSE": {"on_each_member's_sign": {"agree": 2, "disagree": 0}, "on_each_pair's_order": {"agree": 1, "disagree": 0}, "mean_difference": -0.02, "mean_absolute_difference_as_percent_of_the_mean_size": 4.4, "mean_absolute_difference_in_changes_between_members_as_percent_of_their_mean_size": 23.1}, "HSE06-D3 against RPA+rSE": {"on_each_member's_sign": {"agree": 2, "disagree": 0}, "on_each_pair's_order": {"agree": 1, "disagree": 0}, "mean_difference": -0.09, "mean_absolute_difference_as_percent_of_the_mean_size": 13.2, "mean_absolute_difference_in_changes_between_members_as_percent_of_their_mean_size": 7.7}, "ωB97M-V against RPA+rSE": {"on_each_member's_sign": {"agree": 2, "disagree": 0}, "on_each_pair's_order": {"agree": 1, "disagree": 0}, "mean_difference": -0.015, "mean_absolute_difference_as_percent_of_the_mean_size": 5.1, "mean_absolute_difference_in_changes_between_members_as_percent_of_their_mean_size": 26.9}}}]}